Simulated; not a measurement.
{"formula": "Zn4B6O12Te", "space_group": "I-43m", "property": "surface energy and band edges", "of": {"face": "(1 0 0)", "terminations": ["2 O, with B4Te at 0.52 Å beneath it as cut", "4 O, with 2 Zn at 0.33 Å beneath it as cut"]}, "method": {"name": "r²SCAN on a slab", "program": "dft"}, "notes": ["The cut breaks 6.7 B–O (1.48 Å), 3.3 Zn–O (1.96 Å) and 3.3 Zn–Te (2.51 Å) bonds per nm², besides 1.7 Zn–O (2.69 Å) contacts, for the two new faces together.", "The slab's two sides differ, so its energy and stress are their means, and any pair of numbers is in the order of the terminations.", "The slab is bare and stoichiometric. A learned potential (PET-OMat) chose its cut.", "The values leave out spin–orbit coupling.", "The remaining notes are on the crystal's structure and ground state.", "The gap in r²SCAN is typically 20 to 30% too narrow, by our tests.", "With spin–orbit coupling a gap in r²SCAN is usually too narrow, so it needn't be nearer the real one than the gap without."], "caution": "Some of these results are doubtful; see the notes after them.", "values": {"mean_surface_energy_J_per_m2": null, "ionisation_energy_eV": null, "electron_affinity_eV": null}, "structure": {"cell": {"a": 7.751}, "sites": [["Zn", "8c", 0.1872, 0.1872, 0.1872], ["B", "12d", 0.25, 0.5, 0], ["O", "24g", 0.145, 0.145, 0.4334], ["Te", "2a", 0, 0, 0]], "relaxed_in": "r²SCAN", "starting_structure": "a guess, made by putting other elements into another crystal's structure, and relaxing or resizing it with learned potentials", "slab": {"atoms": 115, "thickness_A": 19.4, "surface_cell": {"a": 7.75, "b": 7.75, "gamma": 90.0}}}, "ground_state": {"method": "r²SCAN", "program": "dft", "energy_above_hull_meV_per_atom": 1, "magnetic_order": "none"}, "notes_on_the_results": {"notes": ["As cut, the slab has an electric field inside, from a polar cut or from charge that passes between its sides, and it wasn't relaxed. Another termination of this face needn't have one. Such a field tilts a slab's levels, and makes its energy depend on its thickness. So its figures are unreliable, and none is given as a value."], "on_the_method": {"known_error": "None applies, since it gives no value."}}, "run_times": {"this_property": ["The learned potential PET-OMat, first guess at the structure, which DFT may not use (23 atoms): 14 s on 4 vCPUs (Intel Xeon).", "The learned potential PET-OMat, screening and relaxations of candidate slabs, 5 runs: from 2.2 min (at most 128 atoms, 1 face) to 8.4 min (at most 200 atoms, 2 faces) on 16 vCPUs (AMD EPYC), summing to 25 min.", "r²SCAN single point, 18 runs: from 14 s (69 atoms, 9 k-points, cell with vacuum) to 8.7 min (184 atoms, 36 k-points, cell with vacuum) on 16 vCPUs, summing to 45 min.", "r²SCAN single point, 8 runs: from 11 s (23 atoms, 45 k-points) to 45 s (46 atoms, 9 k-points, cell with vacuum) on 4 vCPUs (AMD EPYC), summing to 3.3 min.", "r²SCAN relaxation in a fixed cell, 4 runs (9 k-points, cell with vacuum): from 19 s (46 atoms, 8 steps) to 45 s (115 atoms, 7 steps) on 16 vCPUs (AMD EPYC), summing to 2.2 min.", "r²SCAN single point with band energies, 2 runs (9 k-points, cell with vacuum): 64 s (69 atoms, bands at 20 k-points) and 65 s (115 atoms, bands at 16 k-points) on 16 vCPUs.", "r²SCAN single point with band energies (23 atoms, 3×3×3 k-mesh, bands at 1 k-point): 6 s on 4 vCPUs (AMD EPYC).", "HSE06 single point with band energies (23 atoms, 3×3×3 k-mesh, bands at 2 k-points): 30 s on 16 vCPUs (Intel Xeon).", "HSE06 single point, 2 runs (4 k-points, cell with vacuum): 31 s (46 atoms) and 54 s (69 atoms) on 16 vCPUs (AMD EPYC).", "Together these used 21 vCPU-hours.", "These runs were for 7 cuts of its faces together."]}}